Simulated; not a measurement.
{"film": "amorphous In–Ga–Zn oxide (In:Ga:Zn = 4:1:1)", "defect": "one H in an oxygen vacancy", "series": "Single H atoms in oxygen vacancies in amorphous In–Ga–Zn oxide (In:Ga:Zn = 4:1:1), from site to site", "method": "Plane-wave PAW DFT in our DFT code, at the one k-point (¼, ¼, ¼) and at the film's own fixed lattice. r²SCAN found the structures, with the middle of a smooth cutoff at 330 eV in the searches and then at 540 eV. HSE06, DD-PBE0 and HISS are single points at those structures, at 510 eV. DD-PBE0 has 1/ε∞ = 0.257 of exact exchange, by the film's calculated ε∞, and HISS is a double range-separated hybrid. An even number of electrons was relaxed without spin, and then tested for a lower magnetic state in r²SCAN, but in the hybrids only at saddles with a narrow gap. \"HSE06, relaxed\" is no single point, but has each structure converged again in HSE06. At each charge DFT relaxed starting structures about the site, and for a full shell that stayed there a learned potential proposed more. The lowest form at the site was taken, which needn't be the lowest in the cell. Where hops were searched, it then settled, step by step, into any lower minimum that it reaches with its electrons kept, either over less than 0.2 eV or, if that minimum is no hop away, by a way no higher than its lowest hop. Values are for the settled form unless they say otherwise. Only forms with the H on metal were searched, and a hydroxyl beside trapped electrons may lie lower. Further electrons count as the defect's if a metal within 4.2 Å of the H has a good share of them, so their trap may be a new bond beside it. Some starts at −1 moved metals or an O by 1 to 3 Å to make room for one, and how fast such a form arises is unknown. The learned potential followed up only the first round of those starts, and only where that gave a new or lower form. A hop moves an O or H by over 1.5 Å to another site, or changes what an H is bonded to. It keeps any trapped electrons at every minimum and saddle on its way, and in r²SCAN has a barrier back of at least 0.15 eV. Its barrier is r²SCAN's highest saddle over the start, with no zero-point energy or correction for images. Where it has several, those within 0.1 eV of that one were tested too, and some lower ones, as where its prefactor is large. Its rate adds the waiting time over any of them that lengthens the wait by a quarter or more in some method. An untested one may still be the slowest. A rate is along that one way, and counts no time in any minimum but the start. A hop's end may fall further. A single hop may be undone, so these aren't the activation energies of diffusion. Climbing-image nudged elastic bands (NEBs) ran towards the likeliest neighbouring minima. A saddle was sought at each hump, and any that converged was relaxed down both sides, until saddles, or NEBs with no hump, joined the two ends, or a few rounds had run. The lowest hops found are given, with each sort of end in turn. Rates are from harmonic transition-state theory with quantum modes and no thermal expansion, times Skodje and Truhlar's tunnelling factor for a parabolic barrier. A prefactor is one saddle's rate divided by exp(−barrier/kT), so it includes the zero-point energy, which the barrier leaves out. Every method's rate has r²SCAN's prefactor, in which any other mode within 15 cm⁻¹ of zero counts as 15. The modes are the whole cell's, at the lower cutoff. Structures and charges are r²SCAN's. In, Ga and Zn count as bonded to O within 2.65, 2.35 and 2.5 Å, and to H within 2.45, 2.2 and 2.25. A bond to O is broken or made if it passes that by 0.15 Å on both sides. Coordinates are in Å from the O, the vacant site, the H or the middle of two H.", "film's_making": "The film is modelled by 7 cubic, periodic and stoichiometric cells of 174 atoms, with no surface and no hydrogen of their own. A learned potential cooled each from a melt, at 10 K/ps from 1,900 to 700 K, at no pressure. 1 more of this film's cells was dropped for beginning to crystallise. r²SCAN relaxed the cells to zero pressure, though a cube keeps a shear stress of about 1 GPa, and aged them: it put a vacancy (neutral, and +2) or a proton at each O, or a hydride beside each metal atom, relaxed, undid that and relaxed again, and kept any form that was over 0.04 eV lower with no O–O or metal–metal bond. A wider search can still find lower ones. A sputtered or ALD film isn't made so, and its structure may differ.", "known_errors": "At 34 sites r²SCAN's search was repeated with twice the effort and another seed. Of their 50 lowest barriers, 37 stayed within 0.05 eV. The rest moved by a median of 24%, and three several-fold, mostly as the defect began in another form. At the full cutoff and with opposite finite differences, 12 hops' r²SCAN prefactors moved by 0.08 of a decade (root mean square; 20%), but the harmonic approximation itself wasn't tested. Converged again in cells eight times as large, in r²SCAN at the lower cutoff, 61 barriers moved by 0.10 eV (root mean square; 12% of their mean), and most where the defect rearranges the film widely. Nine more had saddles whose filled level lay over r²SCAN's conduction edge or within 0.3 eV of it, and at least four of those ionised. Even with their electrons kept at the defect, the nine fell by 25% on average (17% in HSE06 at those structures), and two by over 75%. At the same structures, 31 r²SCAN barriers differed in VASP by 0.05 eV (root mean square; 6%). Against the RPA at the same structures, 36 barriers of defects with H were on average 12% lower in r²SCAN, and 7 to 8% in HSE06 and DD-PBE0, while HISS's scattered by 12%. For 24 of bare vacancies, the root mean square difference was 5% in HSE06 and DD-PBE0, 10% in r²SCAN and 14% in HISS.", "lab_check": "We found no measured barrier or rate that is known to be this defect's, so these values are unchecked. Models of films' anneals and transistors' drift that were built on like calculations have missed their tests against measurements.", "cell": {"atoms": "In48 Ga12 Zn12 O102", "side_Å": 13.24, "film's_density_g/cm³": 6.37}, "site": "cell 7, site 169 (In4), an O that was chosen at random, apart from its cell's others", "charges": [{"charge": "+1", "start": {"vacant_O_site_in_the_perfect_film": {"its_metals_(and_how_many_O_each_has)": "In at 2.13 Å (6 O), In at 2.18 Å (6 O), In at 2.26 Å (5 O), In at 2.32 Å (6 O)", "Bader_charge_e": -1.3, "electron's_potential_energy_over_the_mean_at_O_eV": -0.04}, "hydrogen_is": "H on metal", "hydrogen": [{"nearest_O_Å": 2.732, "its_metals": "In at 1.94 Å (5 O), In at 2.01 Å (5 O)", "Bader_charge_e": -0.48}]}, "search": "36 relaxations at neighbouring places, 21 NEBs and 25 saddles", "hops": [{"hop": "from H on metal to a hydroxyl", "saddles_on_the_way": 1, "H_moves_Å": [1.98], "film's_change": {"furthest_move": "O by 0.63 Å", "move_over_0.5_Å": "1 O and 1 Ga", "bonds_broken": "1 Ga–O", "bonds_made": "1 In–O, 1 Ga–O and 1 Zn–O"}, "saddle": {"its_unstable_mode_moves_most": "H", "hydrogen": [{"nearest_O_Å": 1.475, "its_metals": "In at 2.15 Å (5 O), In at 2.43 Å (5 O)", "Bader_charge_e": -0.08}], "atoms_within_3.5_Å_of_the_moving_H_xyz": "H 0.00 0.00 0.00; O 1.41 -0.05 0.44; In -1.53 -0.76 1.31; In -2.02 0.69 -1.17; In 2.06 0.02 -1.55; O -1.20 1.25 2.06; O 0.86 2.61 0.23; O -0.03 -1.92 2.11; Ga -0.83 2.65 0.90; In 1.92 -2.01 1.26; In 2.30 1.76 1.44; In -0.55 -2.11 -2.49; O 1.07 -1.02 -3.03; O -3.37 -0.15 0.26; O -2.41 -1.19 -2.18", "imaginary_wavenumber_cm⁻¹": 1353}, "end": {"hydrogen_is": "a hydroxyl", "hydrogen": [{"nearest_O_Å": 0.974, "next_O_Å": 2.35, "between_those_O_Å": 2.67, "nearest_O's_metals": "In at 2.17 Å (5 O), In at 2.23 Å (5 O), In at 2.32 Å (5 O)", "Bader_charge_e": 0.57}], "trapped_electrons": {"of_the_highest_filled_level": "In with 5 O has 16% (and gains 0.54 e), In with 5 O has 11% (and gains 0.38 e)", "closest_of_those_metals": "In–In at 2.88 Å, against 3.06 in the perfect film"}}, "end_over_the_start_eV": {"r²SCAN": -0.06, "HSE06": 0.02, "DD-PBE0": 0.06, "HISS": 0.41, "HSE06, relaxed": 0.01}, "barrier_eV": {"r²SCAN": 1.01, "HSE06": 1.19, "DD-PBE0": 1.22, "HISS": 1.59, "HSE06, relaxed": 1.18}, "barrier's_range_across_methods": {"eV": 0.58, "percent_of_their_mean": 47}, "zero-point_change_eV": -0.11, "rates": {"100 °C": {"prefactor_THz": 1000.0, "log10_of_the_rate_per_second": {"r²SCAN": 1.4, "HSE06": -1.0, "DD-PBE0": -1.4, "HISS": -6.4, "HSE06, relaxed": -1.0}, "range_in_decades": 7.8, "H's_rate_over_D's": 4.5}, "250 °C": {"prefactor_THz": 240.0, "log10_of_the_rate_per_second": {"r²SCAN": 4.6, "HSE06": 2.9, "DD-PBE0": 2.7, "HISS": -0.9, "HSE06, relaxed": 3.0}, "range_in_decades": 5.5, "H's_rate_over_D's": 2.2}, "400 °C": {"prefactor_THz": 140.0, "log10_of_the_rate_per_second": {"r²SCAN": 6.6, "HSE06": 5.3, "DD-PBE0": 5.0, "HISS": 2.3, "HSE06, relaxed": 5.3}, "range_in_decades": 4.3, "H's_rate_over_D's": 1.8}}}, {"hop": "from H on metal to a hydroxyl", "saddles_on_the_way": 1, "H_moves_Å": [2.45], "film's_change": {"furthest_move": "In by 0.37 Å", "bonds_made": "1 In–O"}, "saddle": {"its_unstable_mode_moves_most": "H", "hydrogen": [{"nearest_O_Å": 1.473, "its_metals": "In at 2.06 Å (5 O), Ga at 2.19 Å (4 O)", "Bader_charge_e": -0.02}], "atoms_within_3.5_Å_of_the_moving_H_xyz": "H 0.00 0.00 0.00; O 0.77 1.15 0.50; In -1.85 -0.40 -0.81; Ga -0.86 1.53 1.31; O 2.03 -1.16 0.95; In 2.16 -1.01 -1.09; O -1.15 0.11 2.47; O -2.28 1.61 0.12; O 1.81 0.84 -2.08; In -1.44 -1.89 1.72; Zn 1.57 2.38 -0.92; O -1.49 0.60 -2.68; In 2.43 0.67 1.87", "imaginary_wavenumber_cm⁻¹": 1280}, "end": {"hydrogen_is": "a hydroxyl", "hydrogen": [{"nearest_O_Å": 0.978, "next_O_Å": 1.92, "between_those_O_Å": 2.65, "nearest_O's_metals": "Ga at 1.90 Å (4 O), Zn at 2.16 Å (4 O), In at 2.23 Å (5 O)", "Bader_charge_e": 0.59}], "trapped_electrons": {"of_the_highest_filled_level": "In with 5 O has 17% (and gains 0.56 e), In with 5 O has 14% (and gains 0.40 e)", "closest_of_those_metals": "In–In at 2.82 Å, against 3.06 in the perfect film"}}, "end_over_the_start_eV": {"r²SCAN": 0.02, "HSE06": 0.04, "DD-PBE0": 0.07, "HISS": 0.32}, "barrier_eV": {"r²SCAN": 1.26, "HSE06": 1.38, "DD-PBE0": 1.4, "HISS": 1.68, "HSE06, relaxed": 1.37}, "barrier's_range_across_methods": {"eV": 0.42, "percent_of_their_mean": 30}, "zero-point_change_eV": -0.08, "rates": {"100 °C": {"prefactor_THz": 450.0, "log10_of_the_rate_per_second": {"r²SCAN": -2.3, "HSE06": -4.0, "DD-PBE0": -4.3, "HISS": -8.0, "HSE06, relaxed": -3.9}, "range_in_decades": 5.7, "H's_rate_over_D's": 3.7}, "250 °C": {"prefactor_THz": 140.0, "log10_of_the_rate_per_second": {"r²SCAN": 2.0, "HSE06": 0.9, "DD-PBE0": 0.6, "HISS": -2.0, "HSE06, relaxed": 0.9}, "range_in_decades": 4.1, "H's_rate_over_D's": 2.1}, "400 °C": {"prefactor_THz": 96.0, "log10_of_the_rate_per_second": {"r²SCAN": 4.6, "HSE06": 3.7, "DD-PBE0": 3.5, "HISS": 1.4, "HSE06, relaxed": 3.7}, "range_in_decades": 3.2, "H's_rate_over_D's": 1.7}}, "notes": ["At the end, relaxing in HSE06 led to another structure, with a move of 0.8 Å, so that has no value."]}, {"hop": "H moves among the metals", "saddles_on_the_way": 1, "H_moves_Å": [3.93], "film's_change": {"furthest_move": "O by 0.60 Å", "move_over_0.5_Å": "1 O and 1 Ga", "bonds_broken": "1 Ga–O", "bonds_made": "1 In–O and 1 Ga–O"}, "saddle": {"its_unstable_mode_moves_most": "H", "hydrogen": [{"nearest_O_Å": 2.233, "its_metals": "In at 1.77 Å (4 O)", "Bader_charge_e": -0.32}], "atoms_within_3.5_Å_of_the_moving_H_xyz": "H 0.00 0.00 0.00; In -1.57 -0.78 -0.21; O 1.71 -0.41 -1.38; O -2.01 1.34 0.32; O -0.33 -2.52 0.07; In 2.11 1.44 -0.42; O 0.49 2.11 -1.63; In -0.91 1.72 2.01; Ga -1.16 2.44 -0.92; In 1.70 -2.36 -0.62; O 0.49 0.50 2.96; O 1.00 2.71 1.22; O 3.06 0.56 1.23", "imaginary_wavenumber_cm⁻¹": 300}, "end": {"hydrogen_is": "H on metal", "hydrogen": [{"nearest_O_Å": 2.316, "its_metals": "In at 1.95 Å (4 O), In at 2.01 Å (4 O), In at 2.37 Å (4 O)", "Bader_charge_e": -0.48}]}, "end_over_the_start_eV": {"r²SCAN": 1.85, "HSE06": 2.04, "DD-PBE0": 2.06, "HISS": 2.35}, "barrier_eV": {"r²SCAN": 2.58, "HSE06": 2.7, "DD-PBE0": 2.72, "HISS": 3.02, "HSE06, relaxed": 2.65}, "barrier's_range_across_methods": {"eV": 0.44, "percent_of_their_mean": 16}, "zero-point_change_eV": -0.05, "rates": {"100 °C": {"prefactor_THz": 140.0, "log10_of_the_rate_per_second": {"r²SCAN": -20.7, "HSE06": -22.3, "DD-PBE0": -22.6, "HISS": -26.6, "HSE06, relaxed": -21.6}, "range_in_decades": 5.9, "H's_rate_over_D's": 1.3}, "250 °C": {"prefactor_THz": 120.0, "log10_of_the_rate_per_second": {"r²SCAN": -10.8, "HSE06": -11.9, "DD-PBE0": -12.1, "HISS": -15.0, "HSE06, relaxed": -11.4}, "range_in_decades": 4.2, "H's_rate_over_D's": 1.3}, "400 °C": {"prefactor_THz": 120.0, "log10_of_the_rate_per_second": {"r²SCAN": -5.3, "HSE06": -6.1, "DD-PBE0": -6.3, "HISS": -8.5, "HSE06, relaxed": -5.7}, "range_in_decades": 3.3, "H's_rate_over_D's": 1.3}}, "notes": ["At the end, relaxing in HSE06 led to another structure, with a move of 0.5 Å, so that has no value."]}]}], "note_on_the_runs": "A run of rough relaxations has up to four, with the time of all and the steps of the longest.", "run_times": ["rough r²SCAN relaxations of a search, in our DFT code, 9 runs (174 atoms): 329 to 682 s each on 8 vCPUs (AMD EPYC).", "rough r²SCAN bands, with their saddles and descents, in our DFT code, 21 runs (174 atoms): 239 to 2,577 s each on 8 vCPUs (AMD EPYC).", "r²SCAN saddle search and single point, in our DFT code, 3 runs (174 atoms): 279 to 322 s each on 8 vCPUs (AMD EPYC).", "single points in HSE06, DD-PBE0, HISS, with the search for lower states, in our DFT code, 6 runs (174 atoms): 42 to 54 s each on one H200.", "HSE06 saddle search and single point, in our DFT code, 3 runs (174 atoms): 40 to 42 s each on one H200.", "r²SCAN relaxation and single point, in our DFT code, 3 runs (174 atoms): 250 to 269 s each on 8 vCPUs (AMD EPYC).", "HSE06 relaxation and single point, in our DFT code, 3 runs (174 atoms): 30 to 34 s each on one H200.", "the whole cell's rough r²SCAN force constants, by finite differences, in our DFT code, 4 runs (174 atoms): 189 to 219 s each on one H200."]}